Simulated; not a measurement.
{"material": "P-3m1 La₂O₃(0001) on P-3m1 Ag₂BaS₂(0001)", "family": "junctions of semiconductors and insulators", "design": {"substrate": "Ag2BaS2", "film": "La2O3", "fit": 1}, "method": "One abrupt interface between two stoichiometric slabs in vacuum, at 0 K, with the film strained to the substrate. Indices are on the axes of each space group's standard setting. Each crystal was relaxed beforehand in r²SCAN+rVV10 in VASP. The learned potential PET-MAD ranked its faces and endings, and with D3 chose the arrangement, and but for magnetic metals and some other magnets set the film's thinning and inner displacements and each slab's far face, which DFT holds as they are. r²SCAN+rVV10 in our DFT code (PAW, 480 eV, dipole correction) relaxed up to 6 Å on each side of the interface, and the same atoms of each slab alone, for up to three pairs of endings. The values are those of the pair with the highest work of separation less the cost of its two cuts, which is the potential's less what the bare slabs gain in DFT. Band edges are those of the unstrained bulk crystals in HSE06, plus any spin–orbit shift from r²SCAN in VASP, lined up by the atoms' potentials in each slab's middle, and followed to the interface along any field there.", "check_against_measurements": {"summary": "The valence offsets were compared with published measurements on 103 pairs, whatever face was measured, and the conduction offsets on 40, many of them derived from measured gaps. They were 0.91 and 0.93 eV off (root mean square). Half of the valence offsets were within 0.38 eV, but 19 missed by over 1 eV, and the worst by 3.9 eV. Sorted afterwards, those with a face that is said to be made neutral by a partly filled plane, or with a warning of a field, did no better than predicting no change, and those with a gap of over 6 eV were about 1.2 eV off. The work and the dipole are unchecked. About a fifth of the library was added after this comparison: most of its magnets, ordered alloys and semimetals, every crystal of over 24 atoms, and those with Pr, Nd or a noble gas.", "properties": {"valence offset": {"bar": "missed, with a mean error in a change of 0.92 eV, against a bar of 0.35 and 1.76 for predicting no change", "least_change_taken_as_resolved": "0.95 eV"}, "conduction offset": {"bar": "missed, with a mean error in a change of 0.70 eV, against a bar of 0.35 and 1.42 for predicting no change", "least_change_taken_as_resolved": "0.95 eV"}}}, "warnings": ["Nothing tests how far the two crystals would react in time, or whether this interface could be grown. Other faces, endings or oxygen contents can give very different values."], "substrate": {"formula": "Ag2BaS2", "space_group": "P-3m1", "lattice_lengths_A": [4.353, 4.353, 7.203], "face": "(0001)", "cells_in_the_ending": 1, "outer_planes_before_relaxing": "Ag, S at 0.9 Å, Ba at 2.7 Å", "on_the_relaxed_bare_face": "each element's outermost atom lies at a depth of 0.0 Å for Ag, 0.5 Å for S and 2.4 Å for Ba", "hse06_gap_eV": 1.99, "r2scan_rvv10_gap_without_spin_orbit_coupling_eV": 1.36, "spin_orbit_coupling_included": true, "bare_ionisation_energy_eV": 5.6, "bare_electron_affinity_eV": 3.61}, "film": {"formula": "La2O3", "space_group": "P-3m1", "lattice_lengths_A": [3.924, 3.924, 6.077], "face": "(0001)", "cells_in_the_ending": 1, "outer_planes_before_relaxing": "O, La at 0.7 Å, O at 2.1 Å", "on_the_relaxed_bare_face": "each element's outermost atom lies at a depth of 0.0 Å for O and 0.7 Å for La", "note": "The lattice lengths are the unstrained crystal's, and the bare levels the strained film's.", "hse06_gap_eV": 5.27, "r2scan_rvv10_gap_without_spin_orbit_coupling_eV": 4.18, "spin_orbit_coupling_included": true, "bare_ionisation_energy_eV": 6.84, "bare_electron_affinity_eV": 1.56}, "fit": "4 cells of La₂O₃(0001) on 3 of Ag₂BaS₂(0001), with [2-1-10] along [1-100], in 49.2 Å² and 120 atoms; the film is strained by −3.9% and −3.9% in the plane and +4.9% along its normal", "values": {"valence_offset_eV": -1.72, "conduction_offset_eV": 1.56, "work_of_separation_J_per_m2": 0.57, "shortest_distance_across_A": 2.51, "interface_dipole_eV": -0.48, "alignment": "straddling (type I), with the lower conduction edge in Ag₂BaS₂ and the higher valence edge in Ag₂BaS₂"}, "standard_errors": {}, "definitions": {"valence_offset_eV": "The film's valence edge less the substrate's.", "conduction_offset_eV": "The film's conduction edge less the substrate's.", "work_of_separation_J_per_m2": "The energy to part the interface into two relaxed slabs, with the film still strained.", "shortest_distance_across_A": "The shortest distance between an atom of the substrate and one of the film.", "interface_dipole_eV": "How far joining raises the film's levels against the substrate's, from where a common vacuum level puts them."}, "search": ["the learned potential PET-MAD, with D3's dispersion, relaxed 32 placings, and has a work of separation of 0.62 J/m² for this one", "Ag₂BaS₂ ends, before relaxing and in one cell of its face, in Ag, S at 0.9 Å, Ba at 2.7 Å", "La₂O₃ ends, before relaxing and in one cell of its face, in O, La at 0.7 Å, O at 2.1 Å"], "other_endings": [], "bonding": "shortest distance across 2.51 Å (O–Ag, the film's atom first); contacts within 1.17 times their covalent radii and 0.7 Å of both atoms' shortest: none", "structure": {"cell_A": [[0.0, 7.539, 0.0], [-6.529, -3.769, 0.0], [0.0, 0.0, 60.48]], "symbols": "Ag S Ba S Ag Ag S Ba S Ag Ag S Ba S Ag Ag S Ba S Ag Ag S Ba S Ag Ag S Ba S Ag Ag S Ba S Ag Ag S Ba S Ag Ag S Ba S Ag Ag S Ba S Ag Ag S Ba S Ag Ag S Ba S Ag O La O La O O La O La O O La O La O O La O La O O La O La O O La O La O O La O La O O La O La O O La O La O O La O La O O La O La O O La O La O", "substrate_atoms": 60, "positions_from_the_learned_potential_A": [[-2.17, 1.26, 7.12], [-4.35, 2.51, 7.59], [-4.35, 0.0, 9.52], [-2.17, 1.26, 11.36], [-4.35, 2.51, 12.25], [-2.18, 1.26, 14.03], [-4.35, 2.51, 14.9], [-4.35, -0.0, 16.74], [-2.18, 1.26, 18.58], [-4.35, 2.51, 19.45], [-2.18, 1.26, 21.23], [-4.35, 2.51, 22.1], [-4.35, -0.0, 23.94], [-2.18, 1.26, 25.79], [-4.35, 2.51, 26.65], [-2.18, 1.26, 28.43], [-4.36, 2.51, 29.31], [-4.35, -0.0, 31.17], [-2.21, 1.31, 33.04], [-4.45, 2.54, 33.69], [-4.35, 5.02, 7.12], [-6.53, -1.26, 7.59], [-6.53, 3.77, 9.52], [-4.35, 5.02, 11.36], [0.0, 2.51, 12.25], [-4.35, -2.51, 14.03], [0.0, 2.51, 14.9], [0.0, 0.0, 16.74], [-4.35, -2.51, 18.58], [0.0, 2.51, 19.45], [-4.35, -2.51, 21.23], [0.0, 2.51, 22.1], [0.0, 0.0, 23.94], [-4.35, -2.51, 25.79], [0.0, 2.51, 26.65], [-4.35, -2.51, 28.43], [-6.52, -1.27, 29.32], [-6.53, 3.76, 31.15], [-4.28, 5.02, 33.05], [-6.51, -1.37, 33.69], [-6.53, 1.26, 7.12], [-2.17, 6.28, 7.59], [-2.17, 3.77, 9.52], [-6.53, 1.26, 11.36], [-2.18, 6.28, 12.25], [0.0, 5.03, 14.03], [-2.18, 6.28, 14.9], [-2.18, 3.77, 16.74], [0.0, 5.03, 18.58], [-2.18, 6.28, 19.45], [0.0, 5.03, 21.23], [-2.18, 6.28, 22.1], [-2.18, 3.77, 23.94], [0.0, 5.03, 25.79], [-2.18, 6.28, 26.65], [0.0, 5.03, 28.43], [-2.17, -1.25, 29.31], [-2.17, 3.77, 31.16], [-0.03, 4.96, 33.06], [-2.09, -1.19, 33.7], [-3.27, 1.9, 53.36], [-2.18, 0.01, 52.63], [-4.35, 0.02, 51.04], [-3.27, 1.9, 49.47], [-2.18, 0.02, 48.73], [-3.27, 1.9, 46.96], [-2.18, 0.02, 46.24], [-4.35, 0.01, 44.67], [-3.27, 1.9, 43.1], [-2.18, 0.01, 42.37], [-3.26, 1.9, 40.6], [-2.18, 0.01, 39.87], [-4.35, 0.02, 38.25], [-3.16, 1.84, 36.71], [-2.17, -0.15, 35.97], [-3.27, -1.87, 53.36], [-2.18, 3.78, 52.63], [-4.35, 3.79, 51.04], [-3.27, -1.87, 49.47], [-2.18, 3.78, 48.73], [-3.27, -1.87, 46.96], [-2.18, 3.79, 46.24], [-4.35, 3.78, 44.67], [-3.27, -1.87, 43.1], [-2.18, 3.78, 42.37], [-3.27, -1.88, 40.59], [-2.18, 3.78, 39.86], [-4.39, 3.85, 38.3], [-3.38, -1.93, 36.7], [-2.18, 3.79, 36.08], [-0.0, 3.78, 53.36], [-5.45, -1.87, 52.63], [-1.09, 1.9, 51.04], [-0.01, 3.78, 49.47], [-5.44, -1.87, 48.73], [-0.0, 3.78, 46.96], [-5.44, -1.87, 46.24], [-1.09, 1.9, 44.67], [-0.0, 3.78, 43.1], [-5.45, -1.87, 42.37], [-0.01, 3.79, 40.6], [-5.46, -1.87, 39.87], [-1.12, 1.84, 38.3], [-0.0, 3.93, 36.68], [-5.6, -1.8, 35.97], [-0.0, 0.02, 53.36], [-5.45, 1.9, 52.63], [-1.09, 5.67, 51.04], [-0.01, 0.01, 49.47], [-5.44, 1.9, 48.73], [-0.0, 0.01, 46.96], [-5.44, 1.9, 46.24], [-1.09, 5.67, 44.67], [-0.0, 0.01, 43.1], [-5.45, 1.9, 42.37], [-0.0, 0.02, 40.61], [-5.45, 1.9, 39.87], [-1.02, 5.68, 38.29], [-0.01, 0.02, 36.73], [-5.31, 2.0, 35.97]], "relaxed_positions_A": [[-2.17, 1.26, 7.12], [-4.35, 2.51, 7.59], [-4.35, 0.0, 9.52], [-2.17, 1.26, 11.36], [-4.35, 2.51, 12.25], [-2.18, 1.26, 14.03], [-4.35, 2.51, 14.9], [-4.35, 0.0, 16.74], [-2.18, 1.26, 18.58], [-4.35, 2.51, 19.45], [-2.18, 1.26, 21.23], [-4.35, 2.51, 22.1], [-4.35, 0.0, 23.94], [-2.18, 1.26, 25.79], [-4.35, 2.51, 26.65], [-2.18, 1.26, 28.43], [-4.36, 2.51, 29.31], [-4.35, -0.0, 31.17], [-2.21, 1.33, 33.07], [-4.48, 2.54, 33.66], [-4.35, 5.02, 7.12], [-6.53, -1.26, 7.59], [-6.53, 3.77, 9.52], [-4.35, 5.02, 11.36], [0.0, 2.51, 12.25], [-4.35, -2.51, 14.03], [0.0, 2.51, 14.9], [0.0, 0.0, 16.74], [-4.35, -2.51, 18.58], [0.0, 2.51, 19.45], [-4.35, -2.51, 21.23], [0.0, 2.51, 22.1], [0.0, 0.0, 23.94], [-4.35, -2.51, 25.79], [0.0, 2.51, 26.65], [-4.35, -2.51, 28.43], [-6.52, -1.26, 29.31], [-6.53, 3.77, 31.14], [-4.27, 5.02, 33.07], [-6.49, -1.38, 33.66], [-6.53, 1.26, 7.12], [-2.17, 6.28, 7.59], [-2.17, 3.77, 9.52], [-6.53, 1.26, 11.36], [-2.18, 6.28, 12.25], [0.0, 5.03, 14.03], [-2.18, 6.28, 14.9], [-2.18, 3.77, 16.74], [0.0, 5.03, 18.58], [-2.18, 6.28, 19.45], [0.0, 5.03, 21.23], [-2.18, 6.28, 22.1], [-2.18, 3.77, 23.94], [0.0, 5.03, 25.79], [-2.18, 6.28, 26.65], [0.0, 5.03, 28.43], [-2.18, -1.25, 29.31], [-2.18, 3.77, 31.14], [-0.05, 4.96, 33.08], [-2.09, -1.16, 33.66], [-3.27, 1.9, 53.35], [-2.18, 0.02, 52.62], [-4.35, 0.02, 51.03], [-3.27, 1.9, 49.46], [-2.18, 0.02, 48.72], [-3.27, 1.9, 46.96], [-2.18, 0.02, 46.23], [-4.36, 0.02, 44.66], [-3.27, 1.9, 43.09], [-2.18, 0.02, 42.36], [-3.26, 1.9, 40.57], [-2.18, 0.01, 39.84], [-4.36, 0.02, 38.24], [-3.15, 1.83, 36.67], [-2.17, -0.16, 35.97], [-3.27, -1.87, 53.35], [-2.18, 3.79, 52.62], [-4.35, 3.79, 51.03], [-3.27, -1.87, 49.46], [-2.18, 3.79, 48.72], [-3.27, -1.87, 46.96], [-2.18, 3.79, 46.23], [-4.36, 3.78, 44.66], [-3.27, -1.87, 43.09], [-2.18, 3.79, 42.36], [-3.27, -1.88, 40.57], [-2.18, 3.79, 39.82], [-4.39, 3.83, 38.28], [-3.39, -1.93, 36.67], [-2.18, 3.79, 36.08], [-0.0, 3.79, 53.35], [-5.45, -1.87, 52.62], [-1.09, 1.91, 51.03], [-0.01, 3.79, 49.46], [-5.44, -1.87, 48.72], [-0.0, 3.79, 46.96], [-5.44, -1.87, 46.23], [-1.09, 1.9, 44.66], [-0.0, 3.79, 43.09], [-5.45, -1.87, 42.36], [-0.01, 3.79, 40.57], [-5.46, -1.87, 39.84], [-1.12, 1.85, 38.28], [-0.0, 3.92, 36.66], [-5.6, -1.8, 35.97], [-0.0, 0.02, 53.35], [-5.45, 1.9, 52.62], [-1.09, 5.68, 51.03], [-0.01, 0.02, 49.46], [-5.44, 1.9, 48.72], [-0.0, 0.02, 46.96], [-5.44, 1.9, 46.23], [-1.09, 5.67, 44.66], [-0.0, 0.02, 43.09], [-5.45, 1.9, 42.36], [-0.0, 0.02, 40.58], [-5.44, 1.91, 39.84], [-1.04, 5.68, 38.28], [-0.01, 0.02, 36.71], [-5.3, 2.0, 35.97]], "largest_force_eV_per_A": 0.011}, "notes_on_the_results": {"warnings": ["In the slab of La₂O₃, the elements' potentials have shifted from the bulk's by amounts that differ by 0.39 eV, and their mean places its edges."]}, "run_times": ["structure search with the learned potential PET-MAD and D3 (120 atoms): 137 s on 16 vCPUs (AMD EPYC).", "r²SCAN+rVV10 potentials and edges of a bulk crystal in our DFT code, 2 runs (5 atoms): 6 s each on 16 vCPUs (AMD EPYC).", "HSE06 band edges of a bulk crystal in our DFT code, 2 runs (5 atoms): 7 s each on 16 vCPUs (AMD EPYC).", "r²SCAN+rVV10 relaxation of a slab in our DFT code, 3 runs (60 to 120 atoms): 75 to 2,253 s each on 16 vCPUs (AMD EPYC, Intel Xeon).", "r²SCAN+rVV10 single point of a slab in our DFT code, 3 runs (60 to 120 atoms): 58 to 395 s each on 16 vCPUs (Intel Xeon)."]}